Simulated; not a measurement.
{"series": "added HF, on bare monoclinic HfO₂(-111)", "what_changes": "the coverage", "about": "These values are gathered from the members' own records, and the series may have further members that aren't given here. A pair of members is compared in the methods that have both. The methods disagree on it if two put it in opposite orders, each by more than any stated margin, and it's otherwise too close to tell if one is within that margin. Signs are counted likewise. A percentage is null where the mean size is within the margin. Agreement between methods doesn't show that they're right.", "quantities": [{"quantity": "the mean energy of HF(g) → HF(surface, split or whole), in eV", "methods_and_checks": ["r²SCAN+rVV10, on the lowest structures that a search on learned potentials and DFT's relaxations found. A mean or a change counts from the starting surface. RPBE, rev-vdW-DF2 and HSE06 are single points on the r²SCAN+rVV10 structures and lattice, and of those only rev-vdW-DF2 has dispersion. The cell keeps the untreated lattice, so a modified layer can be strained. Energies have no zero-point, thermal or spin–orbit terms, and none is a barrier. These values haven't been checked against measurements."], "members": [{"member": "0.8 per nm², or 1/3 for each (1×1) cell of the unreconstructed face", "note": "Back bonds broken in the cell: 1. Added atoms that lie beneath a neighbour, other than H on N, O or a halogen: 0. Still whole: 0 of the 1 HF. New bonds among the surface's own atoms: 1 Hf–O. A structure with no broken back bond, and no added atom beneath a neighbour, is within 0.01 eV for each added atom, which is too near to rank.", "r²SCAN+rVV10": -2.24, "RPBE": -1.39, "rev-vdW-DF2": -1.96, "HSE06": -1.87}, {"member": "1.5 per nm², or 2/3 for each (1×1) cell of the unreconstructed face", "note": "The added atoms lie on the surface, and break none of its back bonds. Still whole: 0 of the 2 HF.", "r²SCAN+rVV10": -2.22, "RPBE": -1.44, "rev-vdW-DF2": -1.94, "HSE06": -1.88}, {"member": "3.1 per nm², or 4/3 for each (1×1) cell of the unreconstructed face", "note": "Back bonds broken in the cell: 1. Added atoms that lie beneath a neighbour, other than H on N, O or a halogen: 0. Still whole: 0 of the 4 HF. A structure with no broken back bond, and no added atom beneath a neighbour, is within 0.01 eV for each added atom, which is too near to rank.", "r²SCAN+rVV10": -2.11, "RPBE": -1.4, "rev-vdW-DF2": -1.84, "HSE06": -1.84}, {"member": "5.3 per nm², or 7/3 for each (1×1) cell of the unreconstructed face", "note": "Back bonds broken in the cell: 6. Added atoms that lie beneath a neighbour, other than H on N, O or a halogen: 0. Still whole: 0 of the 7 HF. New bonds among the surface's own atoms: 3 Hf–O. Formed, and still on the surface: 3 H₂O (3 bonded to an atom of the surface).", "r²SCAN+rVV10": -1.97, "RPBE": -1.29, "rev-vdW-DF2": -1.73, "HSE06": -1.68}, {"member": "6.9 per nm², or 3 for each (1×1) cell of the unreconstructed face", "note": "Back bonds broken in the cell: 6. Added atoms that lie beneath a neighbour, other than H on N, O or a halogen: 0. Still whole: 0 of the 9 HF. New bonds among the surface's own atoms: 3 Hf–O. Formed, and still on the surface: 3 H₂O (3 bonded to an atom of the surface).", "r²SCAN+rVV10": -1.9, "RPBE": -1.22, "rev-vdW-DF2": -1.65, "HSE06": -1.62}, {"member": "10.7 per nm², or 14/3 for each (1×1) cell of the unreconstructed face", "note": "Back bonds broken in the cell: 14. Added atoms that lie beneath a neighbour, other than H on N, O or a halogen: 1. Atoms other than H, N, O, S and halogens that lie over 1.2 Å from the starting places that they best match: 1 Hf (up to 3.2 Å; 1 lifted by over 1.5 Å, and at most 2.4). Still whole: 0 of the 14 HF. New bonds among the surface's own atoms: 1 Hf–O. Formed, and still on the surface: 5 H₂O (4 bonded to an atom of the surface).", "r²SCAN+rVV10": -1.56, "RPBE": -0.95, "rev-vdW-DF2": -1.35, "HSE06": -1.29}], "agreement": {"margin": 0.03, "all methods": {"on_each_member's_sign": {"agree": 6, "disagree": 0}, "on_each_pair's_order": {"agree": 13, "disagree": 0, "too_close_to_tell": 2}}, "RPBE against r²SCAN+rVV10": {"on_each_member's_sign": {"agree": 6, "disagree": 0}, "on_each_pair's_order": {"agree": 13, "disagree": 0, "too_close_to_tell": 2}, "mean_difference": 0.718, "mean_absolute_difference_as_percent_of_the_mean_size": 35.9, "mean_absolute_difference_in_changes_between_members_as_percent_of_their_mean_size": 34.0}, "rev-vdW-DF2 against r²SCAN+rVV10": {"on_each_member's_sign": {"agree": 6, "disagree": 0}, "on_each_pair's_order": {"agree": 14, "disagree": 0, "too_close_to_tell": 1}, "mean_difference": 0.255, "mean_absolute_difference_as_percent_of_the_mean_size": 12.8, "mean_absolute_difference_in_changes_between_members_as_percent_of_their_mean_size": 10.9}, "HSE06 against r²SCAN+rVV10": {"on_each_member's_sign": {"agree": 6, "disagree": 0}, "on_each_pair's_order": {"agree": 13, "disagree": 0, "too_close_to_tell": 2}, "mean_difference": 0.303, "mean_absolute_difference_as_percent_of_the_mean_size": 15.2, "mean_absolute_difference_in_changes_between_members_as_percent_of_their_mean_size": 16.0}}}, {"quantity": "the rise of the vacuum level over the slab's inside, in eV", "methods_and_checks": [{"for": ["0.8 per nm², or 1/3 for each (1×1) cell of the unreconstructed face", "3.1 per nm², or 4/3 for each (1×1) cell of the unreconstructed face", "5.3 per nm², or 7/3 for each (1×1) cell of the unreconstructed face", "6.9 per nm², or 3 for each (1×1) cell of the unreconstructed face", "10.7 per nm², or 14/3 for each (1×1) cell of the unreconstructed face"], "about": "r²SCAN+rVV10, on the lowest structures that a search on learned potentials and DFT's relaxations found. A mean or a change counts from the starting surface. RPBE, rev-vdW-DF2 and HSE06 are single points on the r²SCAN+rVV10 structures and lattice, and of those only rev-vdW-DF2 has dispersion. The cell keeps the untreated lattice, so a modified layer can be strained. Energies have no zero-point, thermal or spin–orbit terms, and none is a barrier. These values haven't been checked against measurements. A rebuilt layer's shift of levels depends on the structure that its search ended in, which all the methods share. In 76 such layers a second search moved it by a mean 22% (0.24 eV) in r²SCAN+rVV10, and by up to 2 eV, with a change of sign. It moved 78 plain overlayers' shifts by a mean 4%, and seven of those by 0.05 to 0.5 eV."}, {"for": ["1.5 per nm², or 2/3 for each (1×1) cell of the unreconstructed face"], "about": "r²SCAN+rVV10, on the lowest structures that a search on learned potentials and DFT's relaxations found. A mean or a change counts from the starting surface. RPBE, rev-vdW-DF2 and HSE06 are single points on the r²SCAN+rVV10 structures and lattice, and of those only rev-vdW-DF2 has dispersion. The cell keeps the untreated lattice, so a modified layer can be strained. Energies have no zero-point, thermal or spin–orbit terms, and none is a barrier. These values haven't been checked against measurements."}], "members": [{"member": "0.8 per nm², or 1/3 for each (1×1) cell of the unreconstructed face", "r²SCAN+rVV10": -0.15, "RPBE": -0.14, "rev-vdW-DF2": -0.15, "HSE06": -0.15}, {"member": "1.5 per nm², or 2/3 for each (1×1) cell of the unreconstructed face", "r²SCAN+rVV10": -0.02, "RPBE": -0.01, "rev-vdW-DF2": -0.03, "HSE06": -0.01}, {"member": "3.1 per nm², or 4/3 for each (1×1) cell of the unreconstructed face", "r²SCAN+rVV10": 0.37, "RPBE": 0.38, "rev-vdW-DF2": 0.32, "HSE06": 0.43}, {"member": "5.3 per nm², or 7/3 for each (1×1) cell of the unreconstructed face", "r²SCAN+rVV10": 0.06, "RPBE": 0.09, "rev-vdW-DF2": 0.02, "HSE06": 0.12}, {"member": "6.9 per nm², or 3 for each (1×1) cell of the unreconstructed face", "r²SCAN+rVV10": 0.42, "RPBE": 0.44, "rev-vdW-DF2": 0.35, "HSE06": 0.53}, {"member": "10.7 per nm², or 14/3 for each (1×1) cell of the unreconstructed face", "r²SCAN+rVV10": 0.02, "RPBE": 0.05, "rev-vdW-DF2": -0.05, "HSE06": 0.12}], "agreement": {"margin": 0.03, "all methods": {"on_each_member's_sign": {"agree": 3, "disagree": 1, "too_close_to_tell": 2}, "on_each_pair's_order": {"agree": 12, "disagree": 0, "too_close_to_tell": 3}}, "RPBE against r²SCAN+rVV10": {"on_each_member's_sign": {"agree": 4, "disagree": 0, "too_close_to_tell": 2}, "on_each_pair's_order": {"agree": 15, "disagree": 0}, "mean_difference": 0.0183, "mean_absolute_difference_as_percent_of_the_mean_size": 10.6, "mean_absolute_difference_in_changes_between_members_as_percent_of_their_mean_size": 4.2}, "rev-vdW-DF2 against r²SCAN+rVV10": {"on_each_member's_sign": {"agree": 3, "disagree": 0, "too_close_to_tell": 3}, "on_each_pair's_order": {"agree": 13, "disagree": 0, "too_close_to_tell": 2}, "mean_difference": -0.04, "mean_absolute_difference_as_percent_of_the_mean_size": 23.1, "mean_absolute_difference_in_changes_between_members_as_percent_of_their_mean_size": 13.3}, "HSE06 against r²SCAN+rVV10": {"on_each_member's_sign": {"agree": 4, "disagree": 0, "too_close_to_tell": 2}, "on_each_pair's_order": {"agree": 14, "disagree": 0, "too_close_to_tell": 1}, "mean_difference": 0.0567, "mean_absolute_difference_as_percent_of_the_mean_size": 32.7, "mean_absolute_difference_in_changes_between_members_as_percent_of_their_mean_size": 20.2}}}, {"quantity": "the energy to take off H₂O(g), in eV", "methods_and_checks": ["r²SCAN+rVV10. Each value is one local removal from the lowest structure that a search found, with ligands from within 5 Å. What stays behind was only relaxed, so a value is an upper bound, and can jump by several eV between members with the atom that was within reach and how well its hole heals. All the methods share those structures, so their agreement doesn't make such a jump a trend in etching. None has been checked against a measurement. RPBE, rev-vdW-DF2 and HSE06 are single points on the r²SCAN+rVV10 structures and lattice, and of those only rev-vdW-DF2 has dispersion. The cell keeps the untreated lattice, so a modified layer can be strained. Energies have no zero-point, thermal or spin–orbit terms, and none is a barrier."], "members": [{"member": "1.5 per nm², or 2/3 for each (1×1) cell of the unreconstructed face", "note": "Bonds cut: 3 Hf–O and 2 O–H. It had none of its 2 ligands, and took 2 from other atoms. With the rest in its lowest known form it would be 1.74 eV in r²SCAN+rVV10.", "r²SCAN+rVV10": 2.42, "RPBE": 1.58, "rev-vdW-DF2": 2.18, "HSE06": 2.12}, {"member": "3.1 per nm², or 4/3 for each (1×1) cell of the unreconstructed face", "note": "Bonds cut: 2 Hf–O and 1 O–H. It had 1 of its 2 ligands, and took 1 from other atoms.", "r²SCAN+rVV10": 1.64, "RPBE": 0.83, "rev-vdW-DF2": 1.38, "HSE06": 1.42}, {"member": "5.3 per nm², or 7/3 for each (1×1) cell of the unreconstructed face", "note": "Bonds cut: 1 Hf–O. It had 2 of its 2 ligands already.", "r²SCAN+rVV10": 1.42, "RPBE": 0.75, "rev-vdW-DF2": 1.25, "HSE06": 1.13}, {"member": "6.9 per nm², or 3 for each (1×1) cell of the unreconstructed face", "note": "Bonds cut: 1 Hf–O. It had 2 of its 2 ligands already.", "r²SCAN+rVV10": 1.55, "RPBE": 0.81, "rev-vdW-DF2": 1.37, "HSE06": 1.24}, {"member": "10.7 per nm², or 14/3 for each (1×1) cell of the unreconstructed face", "note": "Bonds cut: none. It had 2 of its 2 ligands already.", "r²SCAN+rVV10": 1.01, "RPBE": 0.57, "rev-vdW-DF2": 0.94, "HSE06": 0.81}], "agreement": {"margin": 0.03, "all methods": {"on_each_member's_sign": {"agree": 5, "disagree": 0}, "on_each_pair's_order": {"agree": 9, "disagree": 0, "too_close_to_tell": 1}}, "RPBE against r²SCAN+rVV10": {"on_each_member's_sign": {"agree": 5, "disagree": 0}, "on_each_pair's_order": {"agree": 9, "disagree": 0, "too_close_to_tell": 1}, "mean_difference": -0.7, "mean_absolute_difference_as_percent_of_the_mean_size": 43.5, "mean_absolute_difference_in_changes_between_members_as_percent_of_their_mean_size": 30.9}, "rev-vdW-DF2 against r²SCAN+rVV10": {"on_each_member's_sign": {"agree": 5, "disagree": 0}, "on_each_pair's_order": {"agree": 9, "disagree": 0, "too_close_to_tell": 1}, "mean_difference": -0.184, "mean_absolute_difference_as_percent_of_the_mean_size": 11.4, "mean_absolute_difference_in_changes_between_members_as_percent_of_their_mean_size": 14.8}, "HSE06 against r²SCAN+rVV10": {"on_each_member's_sign": {"agree": 5, "disagree": 0}, "on_each_pair's_order": {"agree": 10, "disagree": 0}, "mean_difference": -0.264, "mean_absolute_difference_as_percent_of_the_mean_size": 16.4, "mean_absolute_difference_in_changes_between_members_as_percent_of_their_mean_size": 9.9}}}, {"quantity": "the energy to take off HfF₄(g), in eV", "methods_and_checks": ["r²SCAN+rVV10. Each value is one local removal from the lowest structure that a search found, with ligands from within 5 Å. What stays behind was only relaxed, so a value is an upper bound, and can jump by several eV between members with the atom that was within reach and how well its hole heals. All the methods share those structures, so their agreement doesn't make such a jump a trend in etching. None has been checked against a measurement. RPBE, rev-vdW-DF2 and HSE06 are single points on the r²SCAN+rVV10 structures and lattice, and of those only rev-vdW-DF2 has dispersion. The cell keeps the untreated lattice, so a modified layer can be strained. Energies have no zero-point, thermal or spin–orbit terms, and none is a barrier."], "members": [{"member": "5.3 per nm², or 7/3 for each (1×1) cell of the unreconstructed face", "note": "Bonds cut: 5 Hf–O and 4 Hf–F. It had 1 of its 4 ligands, and took 3 from other atoms.", "r²SCAN+rVV10": 7.43, "RPBE": 4.01, "rev-vdW-DF2": 6.39, "HSE06": 6.1}, {"member": "6.9 per nm², or 3 for each (1×1) cell of the unreconstructed face", "note": "Bonds cut: 4 Hf–F and 7 Hf–O. It had none of its 4 ligands, and took 4 from other atoms.", "r²SCAN+rVV10": 7.0, "RPBE": 3.42, "rev-vdW-DF2": 5.82, "HSE06": 5.64}, {"member": "10.7 per nm², or 14/3 for each (1×1) cell of the unreconstructed face", "note": "Bonds cut: 2 Hf–F and 1 Hf–O. It had 4 of its 4 ligands already.", "r²SCAN+rVV10": 3.23, "RPBE": 1.61, "rev-vdW-DF2": 2.67, "HSE06": 2.47}], "agreement": {"margin": 0.03, "all methods": {"on_each_member's_sign": {"agree": 3, "disagree": 0}, "on_each_pair's_order": {"agree": 3, "disagree": 0}}, "RPBE against r²SCAN+rVV10": {"on_each_member's_sign": {"agree": 3, "disagree": 0}, "on_each_pair's_order": {"agree": 3, "disagree": 0}, "mean_difference": -2.87, "mean_absolute_difference_as_percent_of_the_mean_size": 48.8, "mean_absolute_difference_in_changes_between_members_as_percent_of_their_mean_size": 46.7}, "rev-vdW-DF2 against r²SCAN+rVV10": {"on_each_member's_sign": {"agree": 3, "disagree": 0}, "on_each_pair's_order": {"agree": 3, "disagree": 0}, "mean_difference": -0.927, "mean_absolute_difference_as_percent_of_the_mean_size": 15.7, "mean_absolute_difference_in_changes_between_members_as_percent_of_their_mean_size": 14.8}, "HSE06 against r²SCAN+rVV10": {"on_each_member's_sign": {"agree": 3, "disagree": 0}, "on_each_pair's_order": {"agree": 3, "disagree": 0}, "mean_difference": -1.15, "mean_absolute_difference_as_percent_of_the_mean_size": 19.5, "mean_absolute_difference_in_changes_between_members_as_percent_of_their_mean_size": 14.3}}}]}